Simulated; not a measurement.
{"material": "Fm-3m Fe₃Al(110) on P-4m2 AlInP₂(100) [zincblende (110)]", "family": "metals on semiconductors and insulators", "design": {"substrate": "AlInP2", "film": "Fe3Al", "fit": 1}, "method": "One abrupt interface between two stoichiometric slabs in vacuum, at 0 K, with the film strained to the substrate. Indices are on the axes of each space group's standard setting. Each crystal was relaxed beforehand in r²SCAN+rVV10 in VASP. The learned potential PET-MAD ranked its faces and endings, and with D3 chose the arrangement, and but for magnetic metals and some other magnets set the film's thinning and inner displacements and each slab's far face, which DFT holds as they are. r²SCAN+rVV10 in our DFT code (PAW, 480 eV, dipole correction) relaxed up to 6 Å on each side of the interface, and the same atoms of each slab alone, for up to three pairs of endings. The values are those of the pair with the highest work of separation less the cost of its two cuts, which is the potential's less what the bare slabs gain in DFT. Band edges are those of the unstrained bulk crystals in HSE06, plus any spin–orbit shift from r²SCAN in VASP, lined up by the atoms' potentials in each slab's middle, and followed to the interface along any field there.", "check_against_measurements": {"summary": "The barriers were compared with published measurements on 249 pairs, whatever face was measured and with a pair's two barriers related by its measured gap, and were 0.45 eV off for electrons and 0.53 for holes (root mean square), with the largest misses on wide gaps. Their differences between two substrates under one metal beat predicting none, though for electrons only narrowly without the gaps of over 5 eV, but those between two metals on one substrate didn't: they were 0.44 eV off against 0.38, though 70% of those measured at 0.2 eV or more had the right sign. The works were compared with those of 62 pairs, mostly from liquid drops on ceramics or glass and then raised by 28% (the median by which the solid metals' calculated surface energies exceed their liquids' measured surface tensions), and were 0.76 J/m² too high on average, most of all on nitrides, SiC and diamond, and their differences were worse than predicting none (1.04 against 0.54 J/m²). The dipole is unchecked. Where two metals' barriers were calculated to differ by 0.65 eV or more, the measured difference was typically a third of that, so a ranking of metals is the calculation's, and may not hold in real contacts. The 25 electron barriers that were calculated at 0.6 eV or less, with 1.5 eV or more for holes, were 0.5 eV too low on average. About a fifth of the library was added after this comparison: most of its magnets, ordered alloys and semimetals, every crystal of over 24 atoms, and those with Pr, Nd or a noble gas. Eleven electron barriers with those metals, seven of them Cr's, were then 0.77 eV off, or 0.43 without Cr on BN, which was 2.2 eV too low. Three more were stopped unfinished.", "properties": {"electron barrier": {"bar": "missed, with an error in a change of substrate of 0.63 eV, against a bar of 0.40 and 1.31 for predicting no change", "least_change_taken_as_resolved": "0.65 eV"}, "hole barrier": {"bar": "missed, with an error in a change of substrate of 0.80 eV, against a bar of 0.40 and 1.71 for predicting no change", "least_change_taken_as_resolved": "0.8 eV"}}, "failed": {"a barrier's change between two metals on one substrate": "an error of 0.44 eV, against a bar of 0.40 and 0.38 for predicting no change", "work of separation": "an error in a change of 1.04 J/m², against a bar of 0.45 and 0.54 for predicting no change"}}, "known_limit": "Against measurements of liquid metals on crystals with a gap, this method's works of separation did worse than predicting no change. They are those of ideal, clean faces, and can be many times the measured ones, above all on diamond, SiC and nitrides.", "warnings": ["r²SCAN often makes a magnetic metal's moments too large, as it may Fe₃Al's.", "Under this face, AlInP₂'s ordered cell has planes with unlike shares of In and Al, where a random alloy's are alike. So its bare levels and the values belong to this ordering and ending, and needn't be the alloy's.", "AlInP₂ is a small ordered cell, which stands for a crystal whose mixed atoms are usually disordered. Its gap and band edges may differ from a random one's by a few tenths of an eV.", "Nothing tests how far the two crystals would react in time, or whether this interface could be grown. Other faces, endings or oxygen contents can give very different values."], "substrate": {"formula": "AlInP2", "space_group": "P-4m2", "lattice_lengths_A": [4.0, 4.0, 5.688], "face": "(100)", "cells_in_the_ending": 1, "outer_planes_before_relaxing": "AlP, InP at 2.0 Å", "on_the_relaxed_bare_face": "each element's outermost atom lies at a depth of 0.0 Å for P, 0.7 Å for Al and 2.1 Å for In", "hse06_gap_eV": 2.19, "r2scan_rvv10_gap_without_spin_orbit_coupling_eV": 1.84, "spin_orbit_coupling_included": true, "bare_ionisation_energy_eV": 5.96, "bare_electron_affinity_eV": 3.77}, "film": {"formula": "Fe3Al", "space_group": "Fm-3m", "lattice_lengths_A": [5.755, 5.755, 5.755], "face": "(110)", "cells_in_the_ending": 1, "outer_planes_before_relaxing": "Fe₃Al, Fe₃Al at 2.0 Å", "on_the_relaxed_bare_face": "each element's outermost atom lies at a depth of 0.0 Å for Al and 0.0 Å for Fe", "note": "The lattice lengths are the unstrained crystal's, and the bare levels the strained film's.", "bare_work_function_eV": 4.88}, "fit": "1 cell of Fe₃Al(110) on 1 of AlInP₂(100), with [1-10] along [010], in 22.7 Å² and 44 atoms; the film is strained by −1.2% and −1.7% in the plane and +1.6% along its normal", "values": {"electron_barrier_eV": 0.71, "hole_barrier_eV": 1.48, "work_of_separation_J_per_m2": 2.43, "shortest_distance_across_A": 2.27, "interface_dipole_eV": 0.39}, "standard_errors": {}, "definitions": {"electron_barrier_eV": "The substrate's conduction edge less the Fermi level.", "hole_barrier_eV": "The Fermi level less the substrate's valence edge.", "work_of_separation_J_per_m2": "The energy to part the interface into two relaxed slabs, with the film still strained.", "shortest_distance_across_A": "The shortest distance between an atom of the substrate and one of the film.", "interface_dipole_eV": "How far joining raises the film's levels against the substrate's, from where a common vacuum level puts them."}, "search": ["the learned potential PET-MAD, with D3's dispersion, relaxed 32 placings of 2 pairs of endings, and has a work of separation of 2.93 J/m² for this one", "AlInP₂ ends, before relaxing and in one cell of its face, in AlP, InP at 2.0 Å", "Fe₃Al ends, before relaxing and in one cell of its face, in Fe₃Al, Fe₃Al at 2.0 Å", "AlInP₂'s indices are on its ordered cell's axes, and its (100) is the (110) face of its parent zincblende", "the potential has no spin, and was given Cr in place of Fe", "in the search, magnetic Fe₃Al kept its bulk's structure throughout"], "other_endings": ["in the same DFT with AlInP₂ ending in InP, AlP at 2.0 Å, which ranks 0.10 J/m² behind: electron barrier 0.60 eV, hole barrier 1.58 eV, dipole +0.68 eV and work of separation 2.33 J/m², with a bare ionisation energy of 5.78 eV for AlInP₂ and Fe–P nearest across (its joined cell's furthest atom, of Al, moved 0.62 Å; less sure, for a slab that may have changed form)"], "bonding": "shortest distance across 2.27 Å (Fe–P, the film's atom first); contacts within 1.17 times their covalent radii and 0.7 Å of both atoms' shortest: Fe–P 13.2 per nm² at 2.27–2.54 Å, Fe–Al 8.8 per nm² at 2.58–2.59 Å, Al–Al 4.4 per nm² at 2.62 Å", "magnetism": ["bulk Fe₃Al is ferromagnetic, with 2.6 µB on Fe and 7.3 µB for each formula unit, which came lowest from 10 collinear starts in VASP's r²SCAN before it was relaxed, by 131 meV for each magnetic atom; longer and non-collinear orders weren't tried, and the real crystal's may differ", "in our DFT code's spheres, which differ from VASP's, its magnetic atoms nearest the interface have 2.3 to 2.7 µB on Fe, against 2.7 to 2.9 µB on Fe at the bare face; inside the slab they have 2.5 to 2.6 µB on Fe", "with spins started as in the bulk, the joined cell has 44.1 µB, and its parts 44.9"], "moments_of_the_structures_atoms_bohr_magnetons": [0.0, -0.0, -0.0, 0.0, 0.0, -0.0, -0.0, 0.0, 0.0, -0.0, -0.0, 0.0, 0.0, -0.0, -0.0, 0.0, 0.01, 0.01, -0.01, 0.01, 2.82, 2.81, 2.81, -0.13, 2.61, 2.54, 2.54, -0.11, 2.61, 2.54, 2.54, -0.11, 2.59, 2.57, 2.56, -0.11, 2.62, 2.5, 2.48, -0.11, 2.72, 2.41, 2.32, -0.09], "structure": {"cell_A": [[4.0, 0.0, 0.0], [0.0, 5.688, 0.0], [0.0, 0.0, 44.8]], "symbols": "In P Al P In P Al P In P Al P In P Al P In P Al P Fe Fe Fe Al Fe Fe Fe Al Fe Fe Fe Al Fe Fe Fe Al Fe Fe Fe Al Fe Fe Fe Al", "substrate_atoms": 20, "positions_from_the_learned_potential_A": [[3.99, 5.27, 7.75], [1.99, 3.94, 7.17], [2.0, 2.82, 9.26], [4.0, 1.53, 9.3], [0.0, 5.67, 11.34], [2.0, 4.11, 11.3], [2.0, 2.84, 13.31], [0.0, 1.55, 13.31], [0.0, 0.0, 15.31], [2.0, 4.14, 15.31], [2.0, 2.84, 17.31], [0.0, 1.55, 17.31], [0.0, 0.0, 19.31], [2.0, 4.14, 19.31], [2.0, 2.83, 21.27], [4.0, 1.54, 21.35], [0.0, 0.01, 23.37], [2.0, 4.15, 23.24], [1.88, 2.93, 25.21], [3.89, 1.42, 25.52], [0.24, 4.33, 37.63], [2.24, 2.91, 37.63], [2.24, 0.07, 37.63], [0.24, 1.49, 37.63], [2.24, 1.49, 35.57], [0.24, 0.07, 35.57], [0.24, 2.91, 35.57], [2.24, 4.33, 35.57], [0.24, 4.33, 33.5], [2.24, 2.91, 33.5], [2.24, 0.07, 33.5], [0.24, 1.49, 33.5], [2.24, 1.49, 31.43], [0.24, 0.07, 31.43], [0.24, 2.91, 31.43], [2.24, 4.33, 31.43], [0.24, 4.33, 29.37], [2.24, 2.91, 29.37], [2.24, 0.07, 29.37], [0.24, 1.49, 29.37], [2.24, 1.49, 27.3], [0.24, 0.07, 27.3], [0.24, 2.91, 27.3], [2.24, 4.33, 27.3]], "relaxed_positions_A": [[3.99, 5.27, 7.75], [1.99, 3.94, 7.17], [2.0, 2.82, 9.26], [4.0, 1.53, 9.3], [0.0, 5.67, 11.34], [2.0, 4.11, 11.3], [2.0, 2.84, 13.31], [0.0, 1.55, 13.31], [0.0, 0.0, 15.31], [2.0, 4.14, 15.31], [2.0, 2.84, 17.31], [0.0, 1.55, 17.31], [0.0, 0.0, 19.31], [2.0, 4.14, 19.31], [2.0, 2.83, 21.29], [4.0, 1.53, 21.34], [0.02, -0.01, 23.37], [2.02, 4.14, 23.27], [1.92, 2.92, 25.26], [3.92, 1.42, 25.49], [0.29, 4.34, 37.61], [2.28, 2.92, 37.61], [2.28, 0.08, 37.61], [0.29, 1.5, 37.61], [2.28, 1.5, 35.55], [0.29, 0.08, 35.55], [0.29, 2.92, 35.55], [2.28, 4.34, 35.55], [0.29, 4.34, 33.48], [2.28, 2.92, 33.48], [2.28, 0.08, 33.48], [0.29, 1.5, 33.48], [2.26, 1.5, 31.43], [0.26, 0.09, 31.4], [0.26, 2.91, 31.39], [2.26, 4.34, 31.43], [0.22, 4.33, 29.35], [2.22, 2.9, 29.4], [2.22, 0.1, 29.41], [0.22, 1.5, 29.29], [2.2, 1.46, 27.36], [0.19, 0.0, 27.24], [0.22, 2.98, 27.21], [2.21, 4.37, 27.43]], "largest_force_eV_per_A": 0.067}, "run_times": ["structure search with the learned potential PET-MAD and D3 (44 atoms): 98 s on 16 vCPUs (Intel Xeon).", "r²SCAN+rVV10 potentials and edges of a bulk crystal in our DFT code (4 atoms): 5 s on 16 vCPUs (AMD EPYC).", "HSE06 band edges of a bulk crystal in our DFT code (4 atoms): 7 s on 16 vCPUs (AMD EPYC).", "r²SCAN+rVV10 relaxation of a slab in our DFT code, 6 runs (20 to 44 atoms): 20 to 3,706 s each on 16 vCPUs (AMD EPYC, Intel Xeon).", "r²SCAN+rVV10 single point of a slab in our DFT code, 5 runs (20 to 44 atoms): 12 to 215 s each on 16 vCPUs (AMD EPYC, Intel Xeon)."]}